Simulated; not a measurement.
{"title": "Ordered monolayers of R–SH (R = octadecyl) on bare WC(0001), ending in W", "method": "Plane-wave PAW DFT in VASP 6.6.1, at 0 K with no vibrations. rev-vdW-DF2 relaxed the structures, and r²SCAN+rVV10, optB88-vdW and BEEF-vdW are single points on those. The three vdW-DFs use VASP's recommended PAW datasets at 500 eV, and r²SCAN+rVV10 harder ones at 600 eV. The single points have real-space projectors, a dipole correction and on a metal a finer mesh of k-points than the relaxations. Smearing is Gaussian, of 0.15 eV on a metal and otherwise 0.03, and energies are extrapolated to none. At each density, rigid molecules with extended chains were packed from random starts, the learned potential PET-MAD-S with D3 relaxed and varied the best of those, and DFT relaxed the lowest few. The free molecule is the lowest of up to four conformers, with its chain extended.", "known_errors": "This kind of calculation missed our marks against measured monolayers, each of which was compared at its measured density, or else at the one with the lowest energy per molecule. For 33 layers the change of work function was off by 0.5 to 0.6 eV (69 to 87%, by the functional), mostly too negative, which is about as poor as guessing one value. Only 8 of those were measured from a clean face, and there rev-vdW-DF2 was off by 0.4 eV (56%). The tilts of 22 were off by 23° (109%), mostly too large. The thicknesses of 13 were off by 18%, and the densities of 18 by 19%, both mostly too small. The energies are unchecked. A second, harder search of 55 random layers found a packing over 0.1 eV lower for 3 of them, by up to 0.3 eV (16%). It moved their changes of work function, which depend strongly on the packing, by about 0.14 eV (12%) on average, and by up to 1.6 eV. Finer k-points moved 16 layers' energies by at most 0.02 eV (0.3% on average). The layer is a perfect crystal with at most three molecules in its cell, on a flat face. So small a cell can space the heads unevenly, which overstates a layer's crowding. A real layer has disordered chains, domains and pinholes, and may rebuild the face, as thiolates do on Cu, Ag and Au by binding adatoms. The search started from the stated form of the head, with acidic protons free to move, so another form may be lower. No barrier to forming the layer, or to its falling apart, was calculated. The energies leave out the entropy that a gas loses on binding, and any solvent, so they don't by themselves say which density forms. ", "face": {"name": "bare WC(0001), ending in W", "made": "The slab was cut from the bulk crystal, with 7 atomic layers, and W outermost on both sides. The lowest 3 are held at the bulk's places. It keeps the lattice constants of r²SCAN+rVV10, and was relaxed again in each layer's own cell."}, "molecule": {"formula": "C₁₈H₃₈S", "smiles": "SCCCCCCCCCCCCCCCCCC", "R": "octadecyl"}, "equation": "R–SH → RS* + ½ H₂", "notation": "* marks what is on the face, and a negative energy is downhill from the clean face and the gas. A tilt is from the face's normal, and the thickness runs from the clean face's highest atom to each molecule's highest, both other than H, and is averaged over the cell's molecules. The change of work function is that of the vacuum level over the face, against that under the slab.", "layers": [{"molecules_per_nm²": 5.47, "area_per_molecule_Å²": 18.3, "molecules_in_the_cell": 2, "k_points": "6×9", "energy_of_the_equation_per_molecule_eV": {"rev-vdW-DF2": -3.64, "r²SCAN+rVV10": -3.73, "optB88-vdW": -4.21, "BEEF-vdW": -2.64}, "energy_per_area_in_rev-vdW-DF2_eV_per_nm²": -19.9, "change_of_work_function_eV": {"rev-vdW-DF2": -2.47, "r²SCAN+rVV10": -2.72, "optB88-vdW": -2.42, "BEEF-vdW": -2.38}, "work_function_of_the_clean_slab_eV": {"rev-vdW-DF2": 5.15, "r²SCAN+rVV10": 5.15, "optB88-vdW": 5.08, "BEEF-vdW": 5.09}, "tilt_of_each_tail_degrees": [27, 27], "thickness_Å": 22.6, "gauche_bonds_within_the_cell's_tails": 0, "each_molecule's_bonds_to_the_face_Å": ["S–W 2.38, S–W 2.45, S–W 2.49", "S–W 2.43, S–W 2.45, S–W 2.60"], "packings_relaxed_with_the_potential": 80, "DFT's_other_packings_above_it_eV_per_molecule": [0.02, 0.02]}, {"molecules_per_nm²": 4.55, "area_per_molecule_Å²": 22.0, "molecules_in_the_cell": 1, "k_points": "9×9", "energy_of_the_equation_per_molecule_eV": {"rev-vdW-DF2": -3.98, "r²SCAN+rVV10": -4.12, "optB88-vdW": -4.5, "BEEF-vdW": -3.11}, "energy_per_area_in_rev-vdW-DF2_eV_per_nm²": -18.1, "change_of_work_function_eV": {"rev-vdW-DF2": -2.27, "r²SCAN+rVV10": -2.55, "optB88-vdW": -2.23, "BEEF-vdW": -2.22}, "work_function_of_the_clean_slab_eV": {"rev-vdW-DF2": 5.14, "r²SCAN+rVV10": 5.15, "optB88-vdW": 5.07, "BEEF-vdW": 5.09}, "tilt_of_each_tail_degrees": [39], "thickness_Å": 19.6, "gauche_bonds_within_the_cell's_tails": 0, "each_molecule's_bonds_to_the_face_Å": ["S–W 2.42, S–W 2.42, S–W 2.67"], "packings_relaxed_with_the_potential": 58, "DFT's_other_packings_above_it_eV_per_molecule": [0.06, 0.16]}, {"molecules_per_nm²": 3.9, "area_per_molecule_Å²": 25.6, "molecules_in_the_cell": 2, "k_points": "4×8", "energy_of_the_equation_per_molecule_eV": {"rev-vdW-DF2": -4.06, "r²SCAN+rVV10": -4.23, "optB88-vdW": -4.56, "BEEF-vdW": -3.21}, "energy_per_area_in_rev-vdW-DF2_eV_per_nm²": -15.9, "change_of_work_function_eV": {"rev-vdW-DF2": -2.18, "r²SCAN+rVV10": -2.42, "optB88-vdW": -2.13, "BEEF-vdW": -2.12}, "work_function_of_the_clean_slab_eV": {"rev-vdW-DF2": 5.18, "r²SCAN+rVV10": 5.15, "optB88-vdW": 5.1, "BEEF-vdW": 5.11}, "tilt_of_each_tail_degrees": [48, 48], "thickness_Å": 17.3, "gauche_bonds_within_the_cell's_tails": 0, "each_molecule's_bonds_to_the_face_Å": ["S–W 2.41, S–W 2.41, S–W 2.71", "S–W 2.41, S–W 2.44, S–W 2.66"], "packings_relaxed_with_the_potential": 80, "DFT's_other_packings_above_it_eV_per_molecule": [0.16]}], "between_the_densities": {"molecules_per_nm²_with_the_lowest_energy_per_molecule": {"rev-vdW-DF2": 3.9, "r²SCAN+rVV10": 3.9, "optB88-vdW": 3.9, "BEEF-vdW": 3.9}, "one_density_is_within_0.05_eV_of_the_lowest_in_every_method": true, "energy_of_each_added_molecule_eV": {"from 3.90 to 4.55 per nm²": {"rev-vdW-DF2": -3.5, "r²SCAN+rVV10": -3.5, "optB88-vdW": -4.1, "BEEF-vdW": -2.5}, "from 4.55 to 5.47 per nm²": {"rev-vdW-DF2": -1.9, "r²SCAN+rVV10": -1.8, "optB88-vdW": -2.8, "BEEF-vdW": -0.3}}, "note": "An added molecule's energy is a small difference between two layers, which magnifies their errors several times."}, "structure_of_one_layer": {"molecules_per_nm²": 4.55, "cell_Å": [[-2.518, -4.361, 0.0], [2.518, -4.361, 0.0], [0.0, 0.0, 54.0]], "atoms_Å": ["W 0.00 -5.81 1.00 held", "C -0.84 -1.45 2.42 held", "W 0.00 -5.81 3.83 held", "C -0.84 -1.45 5.27", "W -0.00 -5.81 6.69", "C -0.84 -1.45 8.16", "W -0.04 -5.83 9.50", "W 0.00 -2.91 1.00 held", "C 1.68 -2.91 2.42 held", "W 0.00 -2.91 3.83 held", "C 1.68 -2.91 5.27", "W -0.00 -2.91 6.69", "C 1.67 -2.91 8.12", "W 0.01 -2.92 9.50", "W 0.00 0.00 1.00 held", "C -0.84 -4.36 2.42 held", "W 0.00 0.00 3.83 held", "C -0.84 -4.36 5.27", "W 0.00 0.00 6.69", "C -0.83 -4.36 8.12", "W 0.04 0.03 9.50", "S -0.98 -1.22 11.31", "C -0.14 -2.54 12.41", "C 0.80 -1.77 13.32", "C 1.43 -2.59 14.44", "C 2.40 -1.72 15.24", "C 3.00 -2.38 16.48", "C 3.98 -1.45 17.20", "C 4.57 -2.02 18.49", "C 5.54 -1.06 19.17", "C 6.13 -1.59 20.48", "C 7.10 -0.61 21.13", "C 7.68 -1.12 22.45", "C 8.66 -0.13 23.10", "C 9.23 -0.63 24.42", "C 10.20 0.35 25.08", "C 10.75 -0.16 26.41", "C 11.71 0.82 27.09", "C 12.23 0.31 28.43", "C 13.18 1.30 29.12", "H -0.99 -3.03 12.92", "H 0.41 -3.33 11.85", "H 0.24 -0.92 13.77", "H 1.59 -1.32 12.69", "H 1.97 -3.46 14.01", "H 0.65 -3.00 15.10", "H 1.87 -0.80 15.56", "H 3.21 -1.38 14.58", "H 2.19 -2.68 17.18", "H 3.52 -3.32 16.20", "H 4.80 -1.19 16.51", "H 3.47 -0.50 17.43", "H 5.08 -2.98 18.27", "H 3.75 -2.28 19.19", "H 6.36 -0.82 18.47", "H 5.02 -0.10 19.36", "H 6.64 -2.55 20.29", "H 5.30 -1.82 21.18", "H 7.92 -0.38 20.43", "H 6.58 0.35 21.31", "H 6.86 -1.34 23.16", "H 8.20 -2.08 22.28", "H 9.48 0.08 22.39", "H 8.14 0.83 23.26", "H 9.74 -1.60 24.26", "H 8.40 -0.85 25.12", "H 9.68 1.32 25.24", "H 11.03 0.56 24.39", "H 9.91 -0.38 27.09", "H 11.27 -1.12 26.25", "H 12.56 1.04 26.41", "H 11.19 1.79 27.24", "H 12.75 -0.65 28.28", "H 11.38 0.09 29.10", "H 13.55 0.91 30.08", "H 12.67 2.26 29.32", "H 14.05 1.52 28.48"]}, "run_times": ["rev-vdW-DF2 relaxation of a molecule in VASP, with the learned potential PET-MAD-S choosing the steps, 2 runs (57 atoms): 484 to 577 s each on 32 vCPUs (AMD EPYC).", "single points of a molecule in VASP, in rev-vdW-DF2, optB88-vdW, BEEF-vdW (57 atoms): 556 s on 32 vCPUs (AMD EPYC).", "single points of a molecule in VASP, in r²SCAN+rVV10 (57 atoms): 564 s on 32 vCPUs (AMD EPYC).", "rev-vdW-DF2 relaxation of a molecule in VASP, with the learned potential PET-MAD-S choosing the steps (2 atoms): 160 s on 8 vCPUs (AMD EPYC).", "single points of a molecule in VASP, in rev-vdW-DF2, optB88-vdW, BEEF-vdW (2 atoms): 206 s on 8 vCPUs (AMD EPYC).", "single points of a molecule in VASP, in r²SCAN+rVV10 (2 atoms): 183 s on 8 vCPUs (AMD EPYC).", "search over packings with the learned potential PET-MAD-S and D3, 2 runs (147 to 161 atoms): 914 to 1,329 s each on 32 vCPUs (AMD EPYC).", "rev-vdW-DF2 relaxation in VASP, with the learned potential PET-MAD-S choosing the steps, 9 runs (77 to 161 atoms): 2,874 to 17,776 s each on 32 vCPUs (AMD EPYC, Intel Xeon).", "rev-vdW-DF2 relaxation in VASP, with the learned potential PET-MAD-S choosing the steps, 7 runs (21 to 49 atoms): 679 to 4,371 s each on 16 vCPUs (AMD EPYC, Intel Xeon).", "single points in VASP, in rev-vdW-DF2, optB88-vdW, BEEF-vdW, 3 runs (77 to 161 atoms): 1,717 to 6,954 s each on 32 vCPUs (AMD EPYC).", "single points in VASP, in r²SCAN+rVV10, 6 runs (21 to 161 atoms): 2,407 to 8,113 s each on 32 vCPUs (AMD EPYC, Intel Xeon).", "single points in VASP, in rev-vdW-DF2, with spin, 3 runs (77 to 161 atoms): 691 to 2,199 s each on 32 vCPUs (AMD EPYC).", "single points in VASP, in rev-vdW-DF2, optB88-vdW, BEEF-vdW, 3 runs (21 to 49 atoms): 1,746 to 5,360 s each on 16 vCPUs (AMD EPYC).", "search over packings with the learned potential PET-MAD-S and D3 (77 atoms): 334 s on 16 vCPUs (AMD EPYC)."]}